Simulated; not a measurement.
{"series": "Mn clusters on bare TaC(100)", "what_changes": "the number of atoms", "about": "These values are gathered from the members' own records, and the series may have further members that aren't given here. A pair of members is compared in the methods that have both. The methods disagree on it if two put it in opposite orders, each by more than any stated margin, and it's otherwise too close to tell if one is within that margin. Signs are counted likewise. A percentage is null where the mean size is within the margin. Agreement between methods doesn't show that they're right.", "quantities": [{"quantity": "binding of the last atom, against a lone adatom, in eV", "methods_and_checks": ["Slab DFT in our DFT code, on the lowest flat and heaped clusters that a search with learned potentials and DFT found. Each semilocal method relaxed those, and any hybrid's or VASP's values are single points. A positive binding is a gain. One that breaks or much stretches a bond of the slab counts as reacted, and is used only where no other was found, or where most clusters react. A cluster is heaped if an atom sits on top of others, or stands over 1.2 Å above one and clearly further from the slab, so an upright one counts. Any other is called flat, and can be tilted, puckered or even three-dimensional. Either may be a saddle. This method missed our own marks against measurements. In r²SCAN+rVV10, dimers' binding on metals had a median error of 47% (0.09 eV; always guessing the measured median gives 34%), too strong in 6 of 14, with the right sign in 10 of 11 changes over 0.1 eV. Lone atoms' binding, nearly all on metals, had a median error of 26% (0.53 eV; always guessing the measured median gives 15%), too strong in 21 of 26, with the right sign in 48 of 62 changes over 0.1 eV. Whether the flat cluster of six is the lower gave the observed wetting in 50 of 59 pairs, and wrongly said 'wets' in 9 and 'does not wet' in 0, while guessing that metals alone are wetted gets 50. No nitride, silica or passivated face was among these. The search can miss a form's lowest cluster, and the slab, its mesh or a sheet's cell can be too small. A search of twice the effort from another seed, on 25 random pairs whose surface mostly stays intact, ended over 0.1 eV lower for 8 of 129 structures and as much higher for 1 (by at most 1.2 eV, or 11% of that one's binding against free atoms). It found 6 forms that the first hadn't, and missed 3. With a denser mesh (and a metal one layer thicker) or a wider sheet, the binding per atom of 12 clusters of four against free atoms moved by at most 0.09 eV (2%). Heaped less flat moved by at most 0.11 eV (10% of its mean size), but for one case whose new search missed the lowest heap, by 2.0 eV."], "members": [{"member": "2 atoms", "r²SCAN+rVV10": 0.89, "RPBE": 0.93, "PBEsol": 1.12}, {"member": "3 atoms", "r²SCAN+rVV10": 0.88, "RPBE": 0.78, "PBEsol": 0.88}, {"member": "4 atoms", "r²SCAN+rVV10": 1.3, "RPBE": 1.39, "PBEsol": 2.01}, {"member": "5 atoms", "r²SCAN+rVV10": 0.79, "RPBE": 1.09, "PBEsol": 0.86}, {"member": "6 atoms", "r²SCAN+rVV10": 1.08, "RPBE": 0.78, "PBEsol": 1.12}], "agreement": {"margin": 0.05, "all methods": {"on_each_member's_sign": {"agree": 5, "disagree": 0}, "on_each_pair's_order": {"agree": 4, "disagree": 4, "too_close_to_tell": 2}}, "RPBE against r²SCAN+rVV10": {"on_each_member's_sign": {"agree": 5, "disagree": 0}, "on_each_pair's_order": {"agree": 4, "disagree": 4, "too_close_to_tell": 2}, "mean_difference": 0.006, "mean_absolute_difference_as_percent_of_the_mean_size": 16.8, "mean_absolute_difference_in_changes_between_members_as_percent_of_their_mean_size": 113.9}, "PBEsol against r²SCAN+rVV10": {"on_each_member's_sign": {"agree": 5, "disagree": 0}, "on_each_pair's_order": {"agree": 7, "disagree": 0, "too_close_to_tell": 3}, "mean_difference": 0.21, "mean_absolute_difference_as_percent_of_the_mean_size": 21.3, "mean_absolute_difference_in_changes_between_members_as_percent_of_their_mean_size": 132.0}}}, {"quantity": "heaped less flat, for the whole cluster (positive if flat is lower), in eV", "methods_and_checks": ["Slab DFT in our DFT code, on the lowest flat and heaped clusters that a search with learned potentials and DFT found. Each semilocal method relaxed those, and any hybrid's or VASP's values are single points. A positive binding is a gain. One that breaks or much stretches a bond of the slab counts as reacted, and is used only where no other was found, or where most clusters react. A cluster is heaped if an atom sits on top of others, or stands over 1.2 Å above one and clearly further from the slab, so an upright one counts. Any other is called flat, and can be tilted, puckered or even three-dimensional. Either may be a saddle. This method missed our own marks against measurements. In r²SCAN+rVV10, dimers' binding on metals had a median error of 47% (0.09 eV; always guessing the measured median gives 34%), too strong in 6 of 14, with the right sign in 10 of 11 changes over 0.1 eV. Lone atoms' binding, nearly all on metals, had a median error of 26% (0.53 eV; always guessing the measured median gives 15%), too strong in 21 of 26, with the right sign in 48 of 62 changes over 0.1 eV. Whether the flat cluster of six is the lower gave the observed wetting in 50 of 59 pairs, and wrongly said 'wets' in 9 and 'does not wet' in 0, while guessing that metals alone are wetted gets 50. No nitride, silica or passivated face was among these. The search can miss a form's lowest cluster, and the slab, its mesh or a sheet's cell can be too small. A search of twice the effort from another seed, on 25 random pairs whose surface mostly stays intact, ended over 0.1 eV lower for 8 of 129 structures and as much higher for 1 (by at most 1.2 eV, or 11% of that one's binding against free atoms). It found 6 forms that the first hadn't, and missed 3. With a denser mesh (and a metal one layer thicker) or a wider sheet, the binding per atom of 12 clusters of four against free atoms moved by at most 0.09 eV (2%). Heaped less flat moved by at most 0.11 eV (10% of its mean size), but for one case whose new search missed the lowest heap, by 2.0 eV."], "members": [{"member": "3 atoms", "r²SCAN+rVV10": 0.9, "RPBE": 0.44, "PBEsol": 0.85}, {"member": "4 atoms", "r²SCAN+rVV10": 1.81, "RPBE": 1.16, "PBEsol": 1.9}, {"member": "5 atoms", "r²SCAN+rVV10": -0.04, "RPBE": -0.28, "PBEsol": -0.04}, {"member": "6 atoms", "r²SCAN+rVV10": 0.32, "RPBE": 0.02, "PBEsol": 0.25}], "agreement": {"margin": 0.05, "all methods": {"on_each_member's_sign": {"agree": 2, "disagree": 0, "too_close_to_tell": 2}, "on_each_pair's_order": {"agree": 6, "disagree": 0}}, "RPBE against r²SCAN+rVV10": {"on_each_member's_sign": {"agree": 2, "disagree": 0, "too_close_to_tell": 2}, "on_each_pair's_order": {"agree": 6, "disagree": 0}, "mean_difference": -0.413, "mean_absolute_difference_as_percent_of_the_mean_size": 53.7, "mean_absolute_difference_in_changes_between_members_as_percent_of_their_mean_size": 22.7}, "PBEsol against r²SCAN+rVV10": {"on_each_member's_sign": {"agree": 3, "disagree": 0, "too_close_to_tell": 1}, "on_each_pair's_order": {"agree": 6, "disagree": 0}, "mean_difference": -0.0075, "mean_absolute_difference_as_percent_of_the_mean_size": 6.8, "mean_absolute_difference_in_changes_between_members_as_percent_of_their_mean_size": 8.6}}}]}